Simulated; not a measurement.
{"property": "how strain changes a point defect's energies", "host": "4H-SiC", "formula": "SiC", "defect": "Al on a site of Si paired with vanadium on a site of Si", "symbol": "Al_Si–V_Si", "method": "Plane-wave PAW DFT, in a supercell of 400 sites with one k-point at Γ, Gaussian smearing of 0.01 eV and no symmetry, at 0 K and without vibrations, dispersion or spin–orbit coupling. Each charge starts from its own lowest site, structure and spin, which a search of many sites, rebonded shapes and random moves had found in r²SCAN and HSE06, without strain and with an older build. HSE06 relaxed the atoms to 0.005 eV/Å without strain, and to 0.01 at each strain of the series. DD-r²SCAN and r²SCAN each moved the atoms again, without strain. Each method has its own lattice and elastic constants, and its cutoff's middle is 390 eV in HSE06, 450 eV in DD-r²SCAN and 450 eV in r²SCAN. DD-r²SCAN is a dielectric-dependent global hybrid on r²SCAN, whose 15.1% of exact exchange is the inverse of r²SCAN's optical permittivity. G₀W₀ gives only the slope of the host's gap, on r²SCAN's orbitals and lattice and among 6×6×2 k-points. Each relaxed cell was searched for lower electronic states, with an open shell's net spin held. A strained one starts from the unstrained structure and magnetic order, so another form may come lower under strain. Dipoles come from the stress less the perfect supercell's, averaged over the defect's own symmetry. Charged formation energies have Kumagai and Oba's correction, with r²SCAN's static permittivity and its slope in the strain. Their dipoles take the band edge's own slope, in place of the program's estimated offset.", "known_error": "Against measurements, and as a share of their mean size, HSE06 missed the volumes of 12 dopants in Si, Ge, GaAs and diamond by 20% on average, the pressure shifts of 16 levels in Si, Ge, GaAs and InP by 19%, and the traceless dipoles of 6 defects in Si and diamond by 26%, with every clear sign right. Most of those levels' shifts are largely the band's own. No other host was checked, and so no oxide or nitride.", "definitions": "Strain and stress are positive in tension. The conventional cell's a lies along x and its b in the plane of x and y, and tensors are listed as xx, yy, zz, yz, xz and xy. The elastic dipole is minus the formation energy's slope in the strain, with the atoms' chemical potentials fixed. The relaxation volume is that energy's slope in the pressure, where 1 Å³ is 6.24 meV/GPa. It's the crystal's change of volume at a fixed number of sites. An atom's listed neighbours are only its nearest, and may leave out bonds that are over about a tenth longer. A charged defect's values depend on where its electrons go, and have the Fermi level tied to the valence band's top unless they name the conduction band. Where a strain splits either edge, dipoles and slopes take its mean, while the series takes the highest valence state and the lowest conduction one. Under biaxial strain the crystal is a film on the named plane with a free face, and under uniaxial stress a bar along the named direction with free sides, both by linear elasticity. Slopes are for the printed orientation under each equivalent plane or direction. The series takes at each sign the one that lowers the energy most, as if the defect could turn. Each charge is oriented and turned by itself, so the difference of two charges' printed slopes needn't be a level's. The values hold only for the printed form and its copies under the host's symmetry. Any form on an unlike site or along an unlike bond (basal instead of along c, or the reverse) wasn't strained, though it can lie close in energy and have slopes of the other sign.", "notes": ["At the charge -2: In the search this pair lay above its separated parts at every Fermi level, so it isn't bound, and would last only while they can't move."], "host_crystal": {"space_group": "P6_3mc", "a_b_c_Å": {"HSE06": [3.073, 3.073, 10.056], "DD-r²SCAN": [3.069, 3.069, 10.048], "r²SCAN": [3.078, 3.078, 10.077]}, "volume_per_atom_Å3": {"HSE06": 10.28, "DD-r²SCAN": 10.25, "r²SCAN": 10.33}, "bulk_modulus_GPa": {"HSE06": 233, "DD-r²SCAN": 235, "r²SCAN": 227}, "elastic_constants_in_HSE06_GPa": {"C11": 528, "C12": 115, "C13": 58, "C33": 577, "C44": 171, "C66": 207}, "band_gap_eV": {"HSE06": 3.15, "DD-r²SCAN": 3.51, "r²SCAN": 2.61}, "gap_under_pressure_meV_per_GPa": {"HSE06": 2.4, "DD-r²SCAN": 3.0, "r²SCAN": 2.2, "G₀W₀": 4.4}, "dipole_to_add_per_unit_charge_for_the_conduction_band_in_HSE06_eV": [-2.6, -2.6, 6.7, 0.0, 0.0, 0.0]}, "states": [{"charge": 0, "net_spin_μB": 0, "structure_in_HSE06": {"point_group_within_0.1_Å": "m", "in_words": "One V has 4 C at 1.86 to 1.93 Å, and lies on a site of Si, which in the perfect crystal has 4 neighbours at a mean 1.88 Å. One Al has 4 C at 1.96 to 2.03 Å, and lies on a site of Si, which in the perfect crystal has 4 neighbours at a mean 1.89 Å.", "nearest_atoms_Å": ["V -0.78 -0.45 -1.27", "Al 0.78 0.45 1.27", "C -0.88 -0.51 0.59", "C 0.80 -1.36 -1.87", "C -0.78 1.38 -1.87", "C -2.36 -1.36 -1.87", "C 2.37 -0.50 0.62", "C 0.75 2.30 0.62", "C 0.75 0.43 3.25"]}, "Bader_charges_and_volumes_in_HSE06": "V +1.73 e and 8.2 Å³; Al +2.37 e and 4.2 Å³; the perfect host's C -2.87 e and 16.3 Å³; the perfect host's Si +2.87 e and 4.3 Å³", "elastic_dipole_eV": {"HSE06": [9.0, 9.4, 4.6, -0.5, -0.8, -0.4], "DD-r²SCAN": [9.2, 9.7, 4.8, -0.4, -0.8, -0.4], "r²SCAN": [9.1, 9.6, 4.8, -0.5, -0.8, -0.4]}, "relaxation_volume_Å3": {"HSE06": 5.3, "DD-r²SCAN": 5.4, "r²SCAN": 5.5}, "slopes_of_the_formation_energy": {"meV_per_%_of_biaxial_strain": {"(0 0 1)": {"HSE06": -175, "DD-r²SCAN": -180, "r²SCAN": -179}}, "meV_per_%_of_strain_under_uniaxial_stress": {"[1 0 0], [1 1 0]": {"HSE06": -66, "DD-r²SCAN": -69, "r²SCAN": -69}, "[0 1 0]": {"HSE06": -74, "DD-r²SCAN": -77, "r²SCAN": -77}}}}, {"charge": -1, "net_spin_μB": 1, "structure_in_HSE06": {"point_group_within_0.04_Å": "m", "in_words": "One V has 4 C at 1.92 to 1.98 Å, and lies on a site of Si, which in the perfect crystal has 4 neighbours at a mean 1.88 Å. One Al has 4 C at 1.97 to 2.00 Å, and lies on a site of Si, which in the perfect crystal has 4 neighbours at a mean 1.89 Å. The largest moments, in μB, are 0.95 on V.", "nearest_atoms_Å": ["Al 0.00 -0.88 1.26", "V 0.00 0.88 -1.26", "C 0.00 1.02 0.65", "C 1.61 -1.81 0.62", "C 1.61 -0.06 -1.90", "C -1.61 -0.06 -1.89", "C -1.61 -1.81 0.62", "C 0.00 2.76 -1.87", "C 0.00 -0.88 3.25"]}, "Bader_charges_and_volumes_in_HSE06": "V +1.66 e and 8.6 Å³; Al +2.37 e and 4.1 Å³", "elastic_dipole_eV": {"HSE06": [10.2, 11.9, 10.4, 2.0, 0.0, 0.0], "DD-r²SCAN": [10.5, 12.1, 10.7, 2.0, 0.0, 0.0], "r²SCAN": [9.9, 11.5, 10.2, 2.0, 0.0, 0.0]}, "relaxation_volume_Å3": {"HSE06": 7.5, "DD-r²SCAN": 7.6, "r²SCAN": 7.5}, "relaxation_volume_with_the_Fermi_level_at_the_conduction_band_Å3": {"HSE06": 7.1, "DD-r²SCAN": 7.1, "r²SCAN": 7.1}, "slopes_of_the_formation_energy": {"meV_per_%_of_biaxial_strain": {"(0 0 1)": {"HSE06": -200, "DD-r²SCAN": -207, "r²SCAN": -197}}, "meV_per_%_of_strain_under_uniaxial_stress": {"[1 0 0]": {"HSE06": -69, "DD-r²SCAN": -72, "r²SCAN": -69}, "[1 1 0], [0 1 0]": {"HSE06": -84, "DD-r²SCAN": -87, "r²SCAN": -83}}}}, {"charge": -2, "net_spin_μB": 2, "structure_in_HSE06": {"point_group_within_0.04_Å": "m", "in_words": "One V has 4 C at 2.00 to 2.03 Å, and lies on a site of Si, which in the perfect crystal has 4 neighbours at a mean 1.88 Å. One Al has 4 C at 1.95 to 1.99 Å, and lies on a site of Si, which in the perfect crystal has 4 neighbours at a mean 1.89 Å. The largest moments, in μB, are 1.75 on V.", "nearest_atoms_Å": ["Al 0.00 -0.89 1.28", "V 0.00 0.89 -1.28", "C 0.00 0.98 0.72", "C 1.61 -1.83 0.62", "C -1.61 -1.83 0.62", "C 0.00 -0.90 3.27", "C 0.00 2.81 -1.91", "C 1.67 -0.09 -1.90", "C -1.67 -0.09 -1.90"]}, "Bader_charges_and_volumes_in_HSE06": "V +1.52 e and 9.2 Å³; Al +2.38 e and 4.1 Å³", "elastic_dipole_eV": {"HSE06": [13.8, 14.1, 16.7, 1.0, 0.0, 0.0], "DD-r²SCAN": [14.1, 14.4, 17.0, 1.0, 0.0, 0.0], "r²SCAN": [13.0, 13.3, 15.8, 1.0, 0.0, 0.0]}, "relaxation_volume_Å3": {"HSE06": 10.2, "DD-r²SCAN": 10.4, "r²SCAN": 9.9}, "relaxation_volume_with_the_Fermi_level_at_the_conduction_band_Å3": {"HSE06": 9.5, "DD-r²SCAN": 9.4, "r²SCAN": 9.2}, "slopes_of_the_formation_energy": {"meV_per_%_of_biaxial_strain": {"(0 0 1)": {"HSE06": -246, "DD-r²SCAN": -254, "r²SCAN": -235}}, "meV_per_%_of_strain_under_uniaxial_stress": {"[1 0 0]": {"HSE06": -95, "DD-r²SCAN": -99, "r²SCAN": -93}, "[1 1 0], [0 1 0]": {"HSE06": -98, "DD-r²SCAN": -102, "r²SCAN": -95}}}}], "levels": [{"transition": "(0/-1)", "above_the_valence_band_eV": {"HSE06": 1.55, "DD-r²SCAN": 1.7, "r²SCAN": 1.43}, "growth_of_its_distance_from_the_valence_band_meV_per_GPa": {"HSE06": 14, "DD-r²SCAN": 14, "r²SCAN": 12}, "growth_of_its_distance_from_the_conduction_band_meV_per_GPa": {"HSE06": -11, "DD-r²SCAN": -11, "r²SCAN": -10}}, {"transition": "(-1/-2)", "above_the_valence_band_eV": {"HSE06": 2.58, "DD-r²SCAN": 2.68, "r²SCAN": 2.34}, "growth_of_its_distance_from_the_valence_band_meV_per_GPa": {"HSE06": 17, "DD-r²SCAN": 17, "r²SCAN": 15}, "growth_of_its_distance_from_the_conduction_band_meV_per_GPa": {"HSE06": -15, "DD-r²SCAN": -14, "r²SCAN": -13}}], "agreement_of_the_methods": "Each of the defect's volumes and slopes has 3 methods. Of the 18 that aren't close to zero, they agree on every sign, and their range is a median 5% of the largest size. They agree on the order of the charges' volumes.", "series_in_HSE06": {"hydrostatic_pressure": {"volume_change_%": [-1.5, 0.0, 1.5], "pressure_GPa": [3.6, 0.0, -3.38], "band_gap_eV": [3.154, 3.146, 3.137], "charge_0": {"change_in_formation_energy_meV": [116, 0, -114], "mean_distance_from_V_to_its_4_nearest_C_Å": [1.898, 1.906, 1.915], "mean_distance_from_Al_to_its_4_nearest_C_Å": [1.971, 1.982, 1.993]}, "charge_-1": {"change_in_formation_energy_meV": [164, 0, -161], "mean_distance_from_V_to_its_4_nearest_C_Å": [1.95, 1.959, 1.968], "mean_distance_from_Al_to_its_4_nearest_C_Å": [1.969, 1.98, 1.991]}, "charge_-2": {"change_in_formation_energy_meV": [225, 0, -220], "mean_distance_from_V_to_its_4_nearest_C_Å": [2.012, 2.022, 2.032], "mean_distance_from_Al_to_its_4_nearest_C_Å": [1.963, 1.974, 1.985]}, "(0/-1)_above_the_valence_band_eV": [1.599, 1.551, 1.503], "(-1/-2)_above_the_valence_band_eV": [2.642, 2.581, 2.521]}, "biaxial_strain_on_(0 0 1)": {"strain_%": [-2.0, -1.0, 0.0, 1.0, 2.0], "stress_GPa": [-13.71, -6.58, 0.0, 6.06, 11.62], "volume_change_per_unit_strain": 1.8, "band_gap_eV": [2.986, 3.073, 3.146, 3.145, 3.042], "rise_of_the_valence_top_beyond_its_mean_slope_meV": [14, 3, 0, 62, 158], "charge_0": {"change_in_formation_energy_meV": [332, 171, 0, -178, -362], "mean_distance_from_V_to_its_4_nearest_C_Å": [1.884, 1.895, 1.906, 1.918, 1.929], "mean_distance_from_Al_to_its_4_nearest_C_Å": [1.954, 1.968, 1.982, 1.996, 2.011]}, "charge_-1": {"change_in_formation_energy_meV": [370, 193, 0, -264, -566], "mean_distance_from_V_to_its_4_nearest_C_Å": [1.935, 1.947, 1.959, 1.971, 1.984], "mean_distance_from_Al_to_its_4_nearest_C_Å": [1.952, 1.966, 1.98, 1.995, 2.009]}, "charge_-2": {"change_in_formation_energy_meV": [447, 235, 0, -372, -814], "mean_distance_from_V_to_its_4_nearest_C_Å": [1.995, 2.008, 2.022, 2.036, 2.05], "mean_distance_from_Al_to_its_4_nearest_C_Å": [1.946, 1.96, 1.974, 1.988, 2.002]}, "(0/-1)_above_the_valence_band_eV": [1.589, 1.573, 1.551, 1.464, 1.346], "(-1/-2)_above_the_valence_band_eV": [2.658, 2.623, 2.581, 2.473, 2.333]}, "uniaxial_stress_along_[1 0 0]_unless_another_is_named": {"strain_%": [-1.0, 0.0, 1.0], "stress_GPa": [-5.12, 0.0, 4.87], "volume_change_per_unit_strain": 0.71, "band_gap_eV": [3.04, 3.146, 3.068], "rise_of_the_valence_top_beyond_its_mean_slope_meV": [55, 0, 50], "charge_0": {"direction": ["[1 0 0]", null, "[0 1 0]"], "change_in_formation_energy_meV": [62, 0, -79], "mean_distance_from_V_to_its_4_nearest_C_Å": [1.902, 1.906, 1.911], "mean_distance_from_Al_to_its_4_nearest_C_Å": [1.976, 1.982, 1.988]}, "charge_-1": {"direction": ["[1 0 0]", null, "[1 1 0]"], "change_in_formation_energy_meV": [10, 0, -137], "mean_distance_from_V_to_its_4_nearest_C_Å": [1.954, 1.959, 1.964], "mean_distance_from_Al_to_its_4_nearest_C_Å": [1.975, 1.98, 1.986]}, "charge_-2": {"direction": ["[1 0 0]", null, "[1 1 0]"], "change_in_formation_energy_meV": [-18, 0, -200], "mean_distance_from_V_to_its_4_nearest_C_Å": [2.017, 2.022, 2.028], "mean_distance_from_Al_to_its_4_nearest_C_Å": [1.968, 1.974, 1.98]}, "(0/-1)_above_the_valence_band_eV": [1.499, 1.551, 1.492], "(-1/-2)_above_the_valence_band_eV": [2.553, 2.581, 2.518]}}, "run_times": ["HSE06 relaxation and search for lower states of the perfect supercell, in the DFT code (400 atoms): 36 s on one H200.", "HSE06 relaxation and search for lower states, in the DFT code, 3 runs (400 atoms): 41 to 55 s each on one H100.", "HSE06 relaxations and searches for lower states under strain of the perfect supercell, in the DFT code, 4 runs (400 atoms): 63 to 113 s each on one H200.", "HSE06 relaxations and searches for lower states under strain, in the DFT code, 3 runs (400 atoms): 248 to 304 s each on one H100.", "HSE06 relaxations and searches for lower states under strain of the perfect supercell, in the DFT code (400 atoms): 61 s on one H100.", "DD-r²SCAN relaxation and search for lower states of the perfect supercell, in the DFT code (400 atoms): 45 s on one H100.", "DD-r²SCAN relaxation and search for lower states, in the DFT code, 3 runs (400 atoms): 53 to 59 s each on one H100.", "r²SCAN relaxation and search for lower states of the perfect supercell, in the DFT code (400 atoms): 122 s on 16 vCPUs (AMD EPYC).", "r²SCAN relaxation and search for lower states, in the DFT code, 3 runs (400 atoms): 293 to 358 s each on 16 vCPUs (AMD EPYC 9755, Intel Xeon 6975P-C)."]}